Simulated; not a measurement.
{"property": "how strain changes a point defect's energies", "host": "3C-SiC", "formula": "SiC", "defect": "C on a site of Si paired with N on a site of C", "symbol": "C_Si–N_C", "method": "Plane-wave PAW DFT, in a supercell of 256 sites with one k-point away from Γ, Gaussian smearing of 0.01 eV and no symmetry, at 0 K and without vibrations, dispersion or spin–orbit coupling. Each charge starts from its own lowest site, structure and spin, which a search of many sites, rebonded shapes and random moves had found in r²SCAN and HSE06, without strain and with an older build. HSE06 relaxed the atoms to 0.005 eV/Å without strain, and to 0.01 at each strain of the series. DD-r²SCAN and r²SCAN each moved the atoms again, without strain. Each method has its own lattice and elastic constants, and its cutoff's middle is 510 eV in HSE06, 570 eV in DD-r²SCAN and 570 eV in r²SCAN. DD-r²SCAN is a dielectric-dependent global hybrid on r²SCAN, whose 15.3% of exact exchange is the inverse of r²SCAN's optical permittivity. G₀W₀ gives only the slope of the host's gap, on r²SCAN's orbitals and lattice and among 6×6×6 k-points. Each relaxed cell was searched for lower electronic states, with an open shell's net spin held. A strained one starts from the unstrained structure and magnetic order, so another form may come lower under strain. Dipoles come from the stress less the perfect supercell's, averaged over the defect's own symmetry. Charged formation energies have Kumagai and Oba's correction, with r²SCAN's static permittivity and its slope in the strain. Their dipoles take the band edge's own slope, in place of the program's estimated offset.", "known_error": "Against measurements, and as a share of their mean size, HSE06 missed the volumes of 12 dopants in Si, Ge, GaAs and diamond by 20% on average, the pressure shifts of 16 levels in Si, Ge, GaAs and InP by 19%, and the traceless dipoles of 6 defects in Si and diamond by 26%, with every clear sign right. Most of those levels' shifts are largely the band's own. No other host was checked, and so no oxide or nitride.", "definitions": "Strain and stress are positive in tension. The conventional cell's a lies along x and its b in the plane of x and y, and tensors are listed as xx, yy, zz, yz, xz and xy. The elastic dipole is minus the formation energy's slope in the strain, with the atoms' chemical potentials fixed. The relaxation volume is that energy's slope in the pressure, where 1 Å³ is 6.24 meV/GPa. It's the crystal's change of volume at a fixed number of sites. An atom's listed neighbours are only its nearest, and may leave out bonds that are over about a tenth longer. A charged defect's values depend on where its electrons go, and have the Fermi level tied to the valence band's top unless they name the conduction band. Where a strain splits either edge, dipoles and slopes take its mean, while the series takes the highest valence state and the lowest conduction one. Under biaxial strain the crystal is a film on the named plane with a free face, and under uniaxial stress a bar along the named direction with free sides, both by linear elasticity. Slopes are for the printed orientation under each equivalent plane or direction. The series takes at each sign the one that lowers the energy most, as if the defect could turn. Each charge is oriented and turned by itself, so the difference of two charges' printed slopes needn't be a level's.", "notes": [], "host_crystal": {"space_group": "F-43m", "a_b_c_Å": {"HSE06": [4.349, 4.349, 4.349], "DD-r²SCAN": [4.344, 4.344, 4.344], "r²SCAN": [4.357, 4.357, 4.357]}, "volume_per_atom_Å3": {"HSE06": 10.28, "DD-r²SCAN": 10.25, "r²SCAN": 10.34}, "bulk_modulus_GPa": {"HSE06": 232, "DD-r²SCAN": 235, "r²SCAN": 226}, "elastic_constants_in_HSE06_GPa": {"C11": 416, "C12": 140, "C44": 259}, "band_gap_eV": {"HSE06": 2.22, "DD-r²SCAN": 2.6, "r²SCAN": 1.72}, "gap_under_pressure_meV_per_GPa": {"HSE06": -2.6, "DD-r²SCAN": -1.9, "r²SCAN": -2.8, "G₀W₀": -0.7}, "dipole_to_add_per_unit_charge_for_the_conduction_band_in_HSE06_eV": [-0.6, -0.6, -0.6, 0.0, 0.0, 0.0]}, "states": [{"charge": 1, "net_spin_μB": 0, "structure_in_HSE06": {"point_group_within_0.04_Å": "3m", "in_words": "One N has 3 Si at 1.78 Å, and lies 0.24 Å from a site of C, which in the perfect crystal has 4 neighbours at a mean 1.88 Å. One C has 3 C at 1.52 Å, and lies 0.47 Å from a site of Si, which in the perfect crystal has 4 neighbours at a mean 1.88 Å.", "nearest_atoms_Å": ["C -0.75 0.75 0.75", "N 0.75 -0.75 -0.75", "C 0.41 1.45 1.45", "C -1.45 1.45 -0.41", "C -1.45 -0.41 1.45", "Si -0.42 -1.70 -1.70", "Si 1.70 0.42 -1.70", "Si 1.70 -1.70 0.42"]}, "Bader_charges_and_volumes_in_HSE06": "N -2.32 e and 14.7 Å³; C +0.06 e and 7.5 Å³; the perfect host's C -2.86 e and 16.3 Å³; the perfect host's Si +2.86 e and 4.3 Å³", "elastic_dipole_eV": {"HSE06": [-13.0, -13.0, -13.0, 7.9, -7.9, -7.9], "DD-r²SCAN": [-13.0, -13.0, -13.0, 8.1, -8.1, -8.1], "r²SCAN": [-12.4, -12.4, -12.4, 7.9, -7.9, -7.9]}, "relaxation_volume_Å3": {"HSE06": -9.0, "DD-r²SCAN": -8.9, "r²SCAN": -8.8}, "relaxation_volume_with_the_Fermi_level_at_the_conduction_band_Å3": {"HSE06": -9.4, "DD-r²SCAN": -9.2, "r²SCAN": -9.2}, "slopes_of_the_formation_energy": {"meV_per_%_of_biaxial_strain": {"(0 0 1), (0 1 0), (1 0 0)": {"HSE06": 173, "DD-r²SCAN": 175, "r²SCAN": 168}}, "meV_per_%_of_strain_under_uniaxial_stress": {"[1 1 0], [0 1 -1], [1 0 1]": {"HSE06": 166, "DD-r²SCAN": 169, "r²SCAN": 163}, "[1 -1 0], [1 0 -1], [0 1 1]": {"HSE06": 16, "DD-r²SCAN": 17, "r²SCAN": 15}}}}, {"charge": 0, "net_spin_μB": 1, "structure_in_HSE06": {"point_group_within_0.04_Å": "3m", "in_words": "One N has 3 Si at 1.77 Å, and lies 0.28 Å from a site of C, which in the perfect crystal has 4 neighbours at a mean 1.88 Å. One C has 3 C at 1.56 Å, and lies 0.55 Å from a site of Si, which in the perfect crystal has 4 neighbours at a mean 1.88 Å. The largest moments, in μB, are 0.42 on C.", "nearest_atoms_Å": ["C -0.78 -0.78 -0.78", "N 0.78 0.78 0.78", "C 0.43 -1.48 -1.48", "C -1.48 0.43 -1.48", "C -1.48 -1.48 0.43", "Si 1.71 1.71 -0.40", "Si 1.71 -0.40 1.71", "Si -0.40 1.71 1.71"]}, "Bader_charges_and_volumes_in_HSE06": "N -2.35 e and 14.8 Å³; C -0.04 e and 8.1 Å³", "elastic_dipole_eV": {"HSE06": [-11.3, -11.3, -11.3, 9.3, 9.3, 9.3], "DD-r²SCAN": [-11.2, -11.2, -11.2, 9.5, 9.5, 9.5], "r²SCAN": [-10.9, -10.9, -10.9, 9.3, 9.3, 9.3]}, "relaxation_volume_Å3": {"HSE06": -7.8, "DD-r²SCAN": -7.6, "r²SCAN": -7.7}, "slopes_of_the_formation_energy": {"meV_per_%_of_biaxial_strain": {"(0 0 1), (0 1 0), (1 0 0)": {"HSE06": 150, "DD-r²SCAN": 150, "r²SCAN": 148}}, "meV_per_%_of_strain_under_uniaxial_stress": {"[1 1 0], [0 1 1], [1 0 1]": {"HSE06": -8, "DD-r²SCAN": -9, "r²SCAN": -9}, "[1 -1 0], [1 0 -1], [0 1 -1]": {"HSE06": 167, "DD-r²SCAN": 169, "r²SCAN": 165}}}}], "levels": [{"transition": "(+1/0)", "above_the_valence_band_eV": {"HSE06": 1.75, "DD-r²SCAN": 1.82, "r²SCAN": 1.33}, "growth_of_its_distance_from_the_valence_band_meV_per_GPa": {"HSE06": 7, "DD-r²SCAN": 8, "r²SCAN": 6}, "growth_of_its_distance_from_the_conduction_band_meV_per_GPa": {"HSE06": -10, "DD-r²SCAN": -10, "r²SCAN": -9}}], "agreement_of_the_methods": "Each of the defect's volumes and slopes has 3 methods. Of the 11 that aren't close to zero, they agree on every sign, and their range is a median 4% of the largest size. They agree on the order of the charges' volumes.", "series_in_HSE06": {"hydrostatic_pressure": {"volume_change_%": [-1.5, 0.0, 1.5], "pressure_GPa": [3.59, 0.0, -3.37], "band_gap_eV": [2.214, 2.224, 2.232], "charge_+1": {"change_in_formation_energy_meV": [-198, 0, 190], "the_same_at_the_conduction_band_meV": [-208, 0, 198], "mean_distance_from_N_to_its_3_nearest_Si_Å": [1.775, 1.78, 1.786], "mean_distance_from_C_to_its_3_nearest_C_Å": [1.519, 1.524, 1.529]}, "charge_0": {"change_in_formation_energy_meV": [-174, 0, 166], "mean_distance_from_N_to_its_3_nearest_Si_Å": [1.762, 1.769, 1.775], "mean_distance_from_C_to_its_3_nearest_C_Å": [1.554, 1.561, 1.568]}, "(+1/0)_above_the_valence_band_eV": [1.777, 1.753, 1.729]}, "biaxial_strain_on_(0 0 1)_unless_another_is_named": {"strain_%": [-2.0, -1.0, 0.0, 1.0, 2.0], "stress_GPa": [-9.89, -4.78, 0.0, 4.47, 8.65], "volume_change_per_unit_strain": 1.33, "band_gap_eV": [2.02, 2.123, 2.224, 2.052, 1.89], "rise_of_the_valence_top_beyond_its_mean_slope_meV": [89, 42, 0, 77, 153], "what_spin–orbit_coupling_would_add_to_that_rise_meV": [0, 0, 0, -4, -4], "charge_+1": {"change_in_formation_energy_meV": [-285, -137, 0, 242, 466], "the_same_at_the_conduction_band_meV": [-489, -238, 0, 70, 133], "mean_distance_from_N_to_its_3_nearest_Si_Å": [1.771, 1.775, 1.78, 1.785, 1.79], "mean_distance_from_C_to_its_3_nearest_C_Å": [1.514, 1.519, 1.524, 1.528, 1.533]}, "charge_0": {"change_in_formation_energy_meV": [-329, -157, 0, 144, 275], "mean_distance_from_N_to_its_3_nearest_Si_Å": [1.758, 1.763, 1.769, 1.774, 1.78], "mean_distance_from_C_to_its_3_nearest_C_Å": [1.548, 1.554, 1.561, 1.567, 1.574]}, "(+1/0)_above_the_valence_band_eV": [1.709, 1.733, 1.753, 1.655, 1.561]}, "uniaxial_stress_along_[1 1 0]_unless_another_is_named": {"strain_%": [-1.0, 0.0, 1.0], "stress_GPa": [-5.02, 0.0, 4.76], "volume_change_per_unit_strain": 0.7, "band_gap_eV": [2.122, 2.224, 2.128], "rise_of_the_valence_top_beyond_its_mean_slope_meV": [70, 0, 40], "what_spin–orbit_coupling_would_add_to_that_rise_meV": [-5, 0, -4], "charge_+1": {"direction": ["[1 1 0]", null, "[1 -1 0]"], "change_in_formation_energy_meV": [-98, 0, 50], "the_same_at_the_conduction_band_meV": [-200, 0, -46], "mean_distance_from_N_to_its_3_nearest_Si_Å": [1.775, 1.78, 1.781], "mean_distance_from_C_to_its_3_nearest_C_Å": [1.52, 1.524, 1.525]}, "charge_0": {"direction": ["[1 -1 0]", null, "[1 1 0]"], "change_in_formation_energy_meV": [-170, 0, -14], "mean_distance_from_N_to_its_3_nearest_Si_Å": [1.764, 1.769, 1.77], "mean_distance_from_C_to_its_3_nearest_C_Å": [1.556, 1.561, 1.563]}, "(+1/0)_above_the_valence_band_eV": [1.681, 1.753, 1.689]}}, "run_times": ["HSE06 relaxation and search for lower states of the perfect supercell, in the DFT code (256 atoms): 37 s on one H200.", "HSE06 relaxation and search for lower states, in the DFT code, 2 runs (256 atoms): 33 to 38 s each on one H100.", "HSE06 relaxations and searches for lower states under strain of the perfect supercell, in the DFT code, 3 runs (256 atoms): 50 to 97 s each on one H200.", "HSE06 relaxations and searches for lower states under strain of the perfect supercell, in the DFT code (256 atoms): 57 s on one H100.", "HSE06 relaxations and searches for lower states under strain, in the DFT code, 2 runs (256 atoms): 209 to 242 s each on one H100.", "DD-r²SCAN relaxation and search for lower states of the perfect supercell, in the DFT code (256 atoms): 44 s on one H200.", "DD-r²SCAN relaxation and search for lower states, in the DFT code, 2 runs (256 atoms): 52 s each on one H100.", "r²SCAN relaxation and search for lower states of the perfect supercell, in the DFT code (256 atoms): 160 s on 8 vCPUs (AMD EPYC).", "r²SCAN relaxation and search for lower states, in the DFT code, 2 runs (256 atoms): 186 to 387 s each on 8 vCPUs (AMD EPYC, AMD EPYC 9755)."]}